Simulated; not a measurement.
{"film": "amorphous Ga–Zn oxide (Ga:Zn = 5:1)", "defect": "one Cl in place of an O", "series": "Cl atoms in place of O in amorphous Ga–Zn oxide (Ga:Zn = 5:1), from site to site", "method": "Plane-wave PAW DFT in our DFT code, at the one k-point (¼, ¼, ¼) and at the film's own fixed lattice. r²SCAN found the structures, with the middle of a smooth cutoff at 330 eV in the searches and then at 540 eV. HSE06, DD-PBE0 and HISS are single points at those structures, at 510 eV. DD-PBE0 has 1/ε∞ = 0.309 of exact exchange, by the film's calculated ε∞, and HISS is a double range-separated hybrid. An even number of electrons was relaxed without spin, and then tested for a lower magnetic state in r²SCAN, but not in the hybrids. \"HSE06, relaxed\" is no single point, but has each structure converged again in HSE06. At each charge DFT relaxed starting structures about the site. Where a first round of those gave a form of the wanted sort, with an even number of electrons, a learned potential proposed more. The lowest form of that sort was taken, which needn't be the lowest in the cell. Where hops were searched, it then settled, step by step, into any lower minimum that it reaches with its charge kept, either over less than 0.2 eV or, if that minimum is no hop away, by a way no higher than its lowest hop. The film wasn't annealed about it. At +1 it's the ion Cl⁻ at the chosen O's site, or within 2.5 Å of it. At −1, r²SCAN searched for a form that traps two further electrons on metals, of which one lies within 4.2 Å of that site or of the ion. Where there is none, or the level (+1/−1) lies over the conduction edge, it's a shallow donor as far as this search shows, and any such trap is at most metastable. Its starts had the ion at or beside its site, so that form and level are for an ion that has had no time to diffuse away. Parting into a neutral vacancy and a distant ion is often lower, and is estimated apart, where both were calculated. That adds the vacancy's formation energy to that of the added ion that is its cell's lowest in r²SCAN, with no interaction or barrier. Charge 0 wasn't searched, since all three traps of one electron that we tested gave it to the band in a larger cell. A hop moves the defect by over 1.5 Å, or changes which anions are bonded to each other. It keeps its charge all the way, and in r²SCAN has a barrier back of at least 0.15 eV. Ways on which the charge leaves for a band weren't aimed at, and don't count. A move of under 2.5 Å counts only if the ion both loses a metal and gains one. Changing places with an O was hardly searched. A hop may only cross the void that it's in, and leaving that can take several times as much, so the lowest doesn't show how mobile it is. Its hops were aimed at places between the film's atoms. Most leave its own site vacant, though an O may move in. Those by way of a second vacancy, which may be far lower, weren't searched. A hop's barrier is r²SCAN's highest saddle over the start, with no zero-point energy or correction for images. Where it has several, those within 0.1 eV of that one were tested too, and some lower ones, as where its prefactor is large. Its rate adds the waiting time over any of them that lengthens the wait by a quarter or more in some method. An untested one may still be the slowest. A rate is along that one way, and counts no time in any minimum but the start. A hop's end may fall further. A single hop may be undone, so these aren't the activation energies of diffusion. Climbing-image nudged elastic bands (NEBs) ran towards the likeliest neighbouring minima. A saddle was sought at each hump, and any that converged was relaxed down both sides, until saddles, or NEBs with no hump, joined the two ends, or a few rounds had run. The lowest hops found are given, with each sort of end in turn. Rates are from harmonic transition-state theory with quantum modes and no thermal expansion, times Skodje and Truhlar's tunnelling factor for a parabolic barrier. A prefactor is one saddle's rate divided by exp(−barrier/kT), so it includes the zero-point energy, which the barrier leaves out. Every method's rate has r²SCAN's prefactor, in which any other mode within 15 cm⁻¹ of zero counts as 15. The modes are the whole cell's, at the lower cutoff. Structures and charges are r²SCAN's. A way that was still unjoined after a few rounds of NEBs was dropped, unless those put it under every joined hop, in which case more were run. In, Ga and Zn count as bonded to O, F or N within 2.65, 2.35 and 2.5 Å, and to Cl within 0.35 more. Two anions are bonded within 2.1 Å, or 2.3 with Cl. A metal's count of O leaves out an added O₂. Its bond to O is broken or made if it passes that length by 0.15 Å on both sides.", "film's_making": "The film is modelled by 8 cubic, periodic and stoichiometric cells of 174 atoms, with no surface and no hydrogen of their own. A learned potential cooled each from a melt, at 10 K/ps from 1,900 to 700 K, at no pressure. r²SCAN relaxed the cells to zero pressure, though a cube keeps a shear stress of about 1 GPa, and aged them: it put a vacancy (neutral, and +2) or a proton at each O, or a hydride beside each metal atom, relaxed, undid that and relaxed again, and kept any form that was over 0.04 eV lower with no O–O or metal–metal bond. A wider search can still find lower ones. A sputtered or ALD film isn't made so, and its structure may differ.", "known_errors": "At 14 sites of seven such defects in two compositions, r²SCAN's search was repeated with about twice the starts and paths. Two, of F and Cl in an O's place, found lower starts and hadn't ended. Of the others' 14 lowest barriers, eight stayed within 0.05 eV, and six fell, by 3 to 23%, so a lower hop is often missed. Converged again in cells four times as large, in r²SCAN at the lower cutoff, 13 barriers moved by 0.06 eV (root mean square; 4% of their mean), and one of them by about 20%. Another, which moves 26 atoms, didn't converge there. At the same structures, 94 r²SCAN barriers, none of them O₂'s, differed in VASP by 0.05 eV (root mean square; 4% of their mean), and the oxide ion's by 9%. Against the RPA at the same structures, 131 barriers of F, Cl, N₂ and the oxide ion differed by 8% in r²SCAN, 4% in HSE06, 5% in DD-PBE0 and 14% in HISS (root mean squares, over their mean of 1.3 eV). These defects' prefactors weren't tested, and nor was the harmonic approximation.", "lab_check": "We know of no measured barrier or rate that is surely this defect's, so these values are unchecked.", "cell": {"atoms": "Ga60 Zn12 O102", "side_Å": 12.78, "film's_density_g/cm³": 5.2}, "site": "cell 6, site 113 (Ga3), an O that was chosen at random, apart from its cell's others", "charges": [{"charge": "+1", "start": {"it_is": "a chloride ion", "its_anions": [{"atom": "Cl", "its_metals_(and_how_many_O_each_has)": "Ga at 2.15 Å (3 O), Ga at 2.59 Å (4 O)", "Bader_charge_e": -0.62}]}, "search": "18 relaxations at neighbouring places, 16 NEBs and 6 saddles, some of which may be the same", "hops": [{"hop": "Cl moves to another place", "its_move_Å": 2.82, "its_metals": {"kept": "Ga", "lost": "Ga", "gained": "Ga2Zn"}, "from_its_site_at_the_start_and_the_end_Å": [0.4, 3.0], "an_O_ends_within_1_Å_of_where_it_was": true, "saddles_on_the_way": 1, "film's_change": {"furthest_move": "Cl by 2.82 Å", "move_over_0.5_Å": "1 Cl, 4 O and 3 Ga", "bonds_broken": "3 Ga–O and 2 Zn–O", "bonds_made": "5 Ga–O and 1 Zn–O"}, "saddle": {"its_unstable_mode_moves_most": "Cl", "its_anions": [{"atom": "Cl", "its_metals_(and_how_many_O_each_has)": "Ga at 2.31 Å (4 O), Ga at 2.31 Å (4 O)", "Bader_charge_e": -0.67}], "atoms_within_3.5_Å_of_the_moving_Cl_xyz": "Cl 0.00 0.00 0.00; Ga 1.28 1.01 1.63; Ga -0.60 -0.46 -2.19; O -0.96 -2.18 -1.27; O 1.56 -0.80 2.06; O -2.12 0.50 -1.69; Zn -0.30 -1.59 2.37; O 2.16 1.90 0.25; O 0.66 0.88 -2.74; O -0.27 2.01 2.17; Ga 1.73 1.88 -1.59; O -2.05 -0.62 2.37; Ga 0.38 -3.19 -0.49; Ga -2.72 1.83 -0.58; Ga 2.81 -1.69 1.04; O -1.41 3.15 -0.28", "imaginary_wavenumber_cm⁻¹": 63}, "end": {"it_is": "a chloride ion", "its_anions": [{"atom": "Cl", "its_metals_(and_how_many_O_each_has)": "Ga at 2.36 Å (4 O), Ga at 2.56 Å (4 O), Zn at 2.62 Å (4 O), Ga at 2.69 Å (4 O)", "Bader_charge_e": -0.67}]}, "end_over_the_start_eV": {"r²SCAN": 0.35, "HSE06": 0.42, "DD-PBE0": 0.5, "HISS": 0.64, "HSE06, relaxed": 0.42}, "barrier_eV": {"r²SCAN": 1.66, "HSE06": 1.71, "DD-PBE0": 1.78, "HISS": 1.89, "HSE06, relaxed": 1.71}, "barrier's_range_across_methods": {"eV": 0.24, "percent_of_their_mean": 13}, "zero-point_change_eV": -0.04, "rates": {"100 °C": {"prefactor_THz": 34.0, "log10_of_the_rate_per_second": {"r²SCAN": -8.9, "HSE06": -9.5, "DD-PBE0": -10.5, "HISS": -12.0, "HSE06, relaxed": -9.6}, "range_in_decades": 3.2}, "250 °C": {"prefactor_THz": 30.0, "log10_of_the_rate_per_second": {"r²SCAN": -2.5, "HSE06": -3.0, "DD-PBE0": -3.6, "HISS": -4.8, "HSE06, relaxed": -3.0}, "range_in_decades": 2.3}, "400 °C": {"prefactor_THz": 28.0, "log10_of_the_rate_per_second": {"r²SCAN": 1.0, "HSE06": 0.7, "DD-PBE0": 0.1, "HISS": -0.7, "HSE06, relaxed": 0.6}, "range_in_decades": 1.8}}}], "barriers_of_the_other_hops_that_were_found,_in_r²SCAN_at_the_lower_cutoff_eV": [2.96, 3.44], "notes": ["r²SCAN's search also met a minimum 1.34 eV under the start, with the defect 4.7 Å away and 4 of the atoms moved by over 0.5 Å."]}], "note_on_the_runs": "A run of rough relaxations has up to four, with the time of all and the steps of the longest.", "run_times": ["rough r²SCAN relaxations of a search, in our DFT code, 5 runs (174 atoms): 687 to 1,943 s each on 4 vCPUs (AMD EPYC, Intel Xeon).", "rough r²SCAN bands, with their saddles and descents, in our DFT code, 16 runs (174 atoms): 496 to 6,479 s each on 4 vCPUs (AMD EPYC, Intel Xeon).", "r²SCAN saddle search and single point, in our DFT code (174 atoms): 360 s on 8 vCPUs (Intel Xeon).", "single points in HSE06, DD-PBE0, HISS, with the search for lower states, in our DFT code, 2 runs (174 atoms): 48 s each on one H100.", "HSE06 saddle search and single point, in our DFT code (174 atoms): 31 s on one H100.", "r²SCAN relaxation and single point, in our DFT code (174 atoms): 281 s on 8 vCPUs (Intel Xeon).", "HSE06 relaxation and single point, in our DFT code (174 atoms): 26 s on one H100.", "the whole cell's rough r²SCAN force constants, by finite differences, in our DFT code, 2 runs (174 atoms): 212 to 228 s each on one H100."]}